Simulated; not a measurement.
{"formula": "KLi2Au2As2", "space_group": "R-3m", "property": "plasma frequency and Fermi velocity", "method": {"name": "r²SCAN", "program": "The DFT code and BoltzTraP2 26.3.1", "known_error": "In our tests on 28 metals, its plasma frequencies missed the measured ones by 13% in the median and were mostly too high, most of all in the magnets Fe and FeSn, at 1.7 and 2.6 times the measured."}, "notes": ["BoltzTraP2 interpolated the bands from 1008 irreducible k-points. The sums over the Fermi surface are at 300 K, without spin–orbit coupling. The plasma frequency is Drude's, unscreened. All electrons are taken to have one mean free path λ, which isn't calculated. Correlations that make electrons heavier are left out."], "caution": "Some of these results are doubtful; see the notes after them.", "structure": {"cell": {"a": 4.356, "c": 26.824}, "sites": [["K", "3a", 0, 0, 0], ["Li", "6c", 0, 0, 0.1414], ["Au", "6c", 0, 0, 0.436], ["As", "6c", 0, 0, 0.2433]], "relaxed_in": "r²SCAN", "starting_structure": "a guess, made by putting other elements into another crystal's structure, and relaxing or resizing it with learned potentials"}, "values": {"plasma_frequency_eV": 3.96, "rms_fermi_velocity_1e5_m_per_s": 9.32, "resistivity_times_mean_free_path_1e-16_ohm_m2": 29.4, "lowest_plasma_frequency_eV": 0.15, "highest_plasma_frequency_eV": 4.85, "resistivity_times_mean_free_path_along_best_axis_1e-16_ohm_m2": 19.6, "resistivity_times_mean_free_path_along_worst_axis_1e-16_ohm_m2": null}, "ground_state": {"method": "r²SCAN", "program": "dft", "energy_above_hull_meV_per_atom": 0, "magnetic_order": "none"}, "notes_on_the_results": {"notes": ["The plasma frequency is 4.85 eV in the ab plane and 0.15 along c, with a root mean square of 3.96. On their own k-mesh, these sums have 0.14 states per eV and atom at the Fermi level.", "The resistivity times λ is 19.6 × 10⁻¹⁶ Ω m² in the ab plane and 22000 along c, with a harmonic mean of 29.4. A product of over 999 isn't given as a value, since it is only rough, and the k-mesh's noise can make it far too low.", "A plasma frequency under 0.2 eV may be mostly the k-mesh's noise."]}, "run_times": {"this_property": ["r²SCAN single point with band energies, 2 runs (7 atoms, 392 k-points): 16 s (bands at 66 k-points) and 21 s (bands at 144 k-points) on 4 vCPUs (Intel Xeon).", "r²SCAN single point with band energies, 5 runs (7 atoms, 392 k-points): from 9 s to 32 s (both of those: bands at 320 k-points) on 16 vCPUs (Intel Xeon), summing to 87 s.", "BoltzTraP2, band interpolation and Boltzmann transport, 4 runs (7 atoms, 4 bands): from 6 s (66 irreducible k-points) to 12 s (438 irreducible k-points) on 4 vCPUs (AMD EPYC), summing to 36 s.", "Together these used 28 vCPU-minutes."]}}